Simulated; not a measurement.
{"formula": "TlTiVO6", "space_group": "P4_2nm", "property": "orbital make-up of the electronic states", "method": {"name": "r²SCAN, with Löwdin's projections of the states", "program": "our DFT code", "known_error": "In our tests on 61 crystals, our DFT code and VASP agreed within 0.05 eV on a centre and 1 point on a share nine times in ten, but another choice of orbitals often changes a share by 10 to 60% of itself, and typically moves a centre by 0.1 eV, or by 0.3 for an early metal's d and 0.7 for a metal's p."}, "notes": ["Our DFT code projects the states on free atoms' orbitals, made orthogonal by Löwdin's method, and our own script averages over energy, so counts and shares are approximate.", "A shell's centre is the mean energy of the middle 80% of its filled states, over all its element's atoms, and its marks are the means around their 10% and 90% points. Its count includes its share of the bonds, so a formally empty shell has one too.", "What a shell has below the lowest energy that is counted, as in the 2s bands of N, O and F, is left out, so its count can be short.", "Energies are from the valence-band top, and states are counted down to −12 eV, or −17 for Tl 6s. A shell may have gaps between its marks, so its centre is a mean and needn't be a level. Weight in a distant band can pull a mark far out, and the centre too.", "The shares of the highest filled and the lowest empty state are means over any states that are degenerate with them. Those within 0.3 eV can differ, since a flatter band nearby can outweigh that state.", "The rest of the states lies in shells that aren't named, such as most elements' outer s, or in no orbital, as between the atoms. Most metals' empty p shells aren't projected on, so their neighbours' counts and shares take in part of that weight.", "These states are calculated without spin–orbit coupling, which would split Tl 6p."], "structure": {"cell": {"a": 4.692, "c": 9.23}, "sites": [["Tl", "2a", 0, 0, 0], ["Ti", "2a", 0, 0, 0.3307], ["V", "2a", 0, 0, 0.6695], ["O", "4c", 0.2207, 0.2207, 0.1859], ["O", "4c", 0.175, 0.175, 0.5009], ["O", "4c", 0.2089, 0.2089, 0.801]], "relaxed_in": "r²SCAN", "starting_structure": "a guess, made by putting other elements into a known structure and scaling its cell"}, "values": {"filled_shells": {"Tl 6s": {"electrons_per_atom": 0.7, "centre_eV": -6.15, "lower_mark_eV": -6.9, "upper_mark_eV": -2.9}, "Tl 6p": {"electrons_per_atom": 0.6, "centre_eV": -3.97, "lower_mark_eV": -5.4, "upper_mark_eV": -1.7}, "Ti 3d": {"electrons_per_atom": 1.9, "centre_eV": -3.69, "lower_mark_eV": -5.6, "upper_mark_eV": -1.6}, "V 3d": {"electrons_per_atom": 2.8, "centre_eV": -4.1, "lower_mark_eV": -5.7, "upper_mark_eV": -1.8}, "O 2p": {"electrons_per_atom": 4.8, "centre_eV": -2.93, "lower_mark_eV": -5.4, "upper_mark_eV": -0.8}}, "shares_within_0.3_eV_of_the_valence_band_top_percent": {"O 2p": 98, "V 3d": 1, "the rest": 1}, "shares_within_0.3_eV_of_the_conduction_band_bottom_percent": {"V 3d": 68, "O 2p": 12, "Tl 6s": 11, "Ti 3d": 6, "Tl 6p": 1, "the rest": 3}, "shares_of_the_highest_filled_state_percent": {"O 2p": 100}, "shares_of_the_lowest_empty_state_percent": {"V 3d": 64, "Tl 6s": 22, "O 2p": 7, "Ti 3d": 3, "the rest": 4}}, "ground_state": {"method": "r²SCAN", "program": "our DFT code", "energy_above_hull_meV_per_atom": 132, "magnetic_order": "none"}, "notes_on_the_results": {"notes": ["The remaining notes are on the crystal's structure and ground state.", "At its size, the gap in r²SCAN is typically 20 to 40% too narrow, by our tests, and can be under half the real one."]}, "run_times": {"this_property": ["Our DFT code, r²SCAN single point with density of states (18 atoms, 144 k-points, 864-point k-mesh for the density of states): 2.1 min on 16 vCPUs (Intel Xeon)."]}}